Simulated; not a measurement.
{"formula": "Mg4Pd5Sn4", "space_group": "R3m", "property": "orbital make-up of the electronic states", "method": {"name": "r²SCAN, with Löwdin's projections of the states", "program": "our DFT code", "known_error": "In our tests on 61 crystals, our DFT code and VASP agreed within 0.05 eV on a centre and 1 point on a share nine times in ten, but another choice of orbitals often changes a share by 10 to 60% of itself, and typically moves a centre by 0.1 eV, or by 0.3 for an early metal's d and 0.7 for a metal's p."}, "notes": ["Our DFT code projects the states on free atoms' orbitals, made orthogonal by Löwdin's method, and our own script averages over energy, so counts and shares are approximate.", "A shell's centre is the mean energy of the middle 80% of its filled states, over all its element's atoms, and its marks are the means around their 10% and 90% points. Its count includes its share of the bonds, so a formally empty shell has one too.", "Energies are from the Fermi level, and states are counted down to −12 eV, or −17 for Sn 5s and Sn 5p. A shell may have gaps between its marks, so its centre is a mean and needn't be a level. Weight in a distant band can pull a mark far out, and the centre too.", "Densities of states are of both spins, and are converged to about 5%, except beside narrow peaks and in dips. Those at the Fermi level are averaged over about 0.1 eV, so beside a steep edge they take in its tail.", "The rest of the states lies in shells that aren't named, such as most elements' outer s, or in no orbital, as between the atoms. Most metals' empty p shells aren't projected on, so their neighbours' counts and shares take in part of that weight.", "These states are calculated without spin–orbit coupling, which would split Sn 5p."], "values": {"filled_shells": {"Pd 4d": {"electrons_per_atom": 9.5, "centre_eV": -3.49, "lower_mark_eV": -4.8, "upper_mark_eV": -2.2}, "Sn 5s": {"electrons_per_atom": 1.6, "centre_eV": -7.59, "lower_mark_eV": -9.2, "upper_mark_eV": -2.2}, "Sn 5p": {"electrons_per_atom": 3.2, "centre_eV": -2.92, "lower_mark_eV": -5.4, "upper_mark_eV": -0.5}}, "states_at_the_fermi_level_per_eV_per_atom": 0.4, "mean_states_per_eV_per_atom_in_ranges_from_the_fermi_level": {"−1.5 to 0 eV": 0.42, "−0.3 to 0 eV": 0.38, "0 to 0.3 eV": 0.38, "0 to 1.5 eV": 0.31}, "shares_at_the_fermi_level_percent": {"Sn 5p": 55, "Pd 4d": 22, "Sn 5s": 5, "the rest": 18}, "states_at_the_fermi_level_per_eV_per_atom_of_its_element": {"Pd 4d": 0.23, "Sn 5s": 0.068, "Sn 5p": 0.71}}, "structure": {"cell": {"a": 4.484, "c": 43.823}, "sites": [["Mg", "3a", 0, 0, 0], ["Mg", "3a", 0, 0, 0.2451], ["Mg", "3a", 0, 0, 0.4975], ["Mg", "3a", 0, 0, 0.7478], ["Pd", "3a", 0, 0, 0.0607], ["Pd", "3a", 0, 0, 0.3095], ["Pd", "3a", 0, 0, 0.5614], ["Pd", "3a", 0, 0, 0.81], ["Pd", "3a", 0, 0, 0.935], ["Sn", "3a", 0, 0, 0.1226], ["Sn", "3a", 0, 0, 0.373], ["Sn", "3a", 0, 0, 0.6245], ["Sn", "3a", 0, 0, 0.8713]], "relaxed_in": "r²SCAN", "starting_structure": "a guess, made by putting other elements into another crystal's structure, and relaxing or resizing it with learned potentials"}, "ground_state": {"method": "r²SCAN", "program": "our DFT code", "energy_above_hull_meV_per_atom": 1, "magnetic_order": "none"}, "notes_on_the_results": {"notes": ["Within 1.5 eV of the Fermi level the density of states, per eV and atom and averaged over about 0.1 eV, is highest (0.47) at −1.30 eV. Within 1.5 eV of the Fermi level it is lowest (0.21) at the upper end of that range."]}, "run_times": {"this_property": ["Our DFT code, r²SCAN single point with density of states (13 atoms, 9×9×9 k-mesh, 17×17×17 k-mesh for the density of states): 2.4 min on 16 vCPUs (AMD EPYC)."]}}